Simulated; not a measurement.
{"formula": "Sc5Sn3P", "space_group": "P6_3/mcm", "property": "orbital make-up of the electronic states", "method": {"name": "r²SCAN, with Löwdin's projections of the states", "program": "our DFT code", "known_error": "In our tests on 61 crystals, our DFT code and VASP agreed within 0.05 eV on a centre and 1 point on a share nine times in ten, but another choice of orbitals often changes a share by 10 to 60% of itself, and typically moves a centre by 0.1 eV, or by 0.3 for an early metal's d and 0.7 for a metal's p."}, "notes": ["Our DFT code projects the states on free atoms' orbitals, made orthogonal by Löwdin's method, and our own script averages over energy, so counts and shares are approximate.", "A shell's centre is the mean energy of the middle 80% of its filled states, over all its element's atoms, and its marks are the means around their 10% and 90% points. Its count includes its share of the bonds, so a formally empty shell has one too.", "Energies are from the Fermi level, and states are counted down to −17 eV. A shell may have gaps between its marks, so its centre is a mean and needn't be a level. Weight in a distant band can pull a mark far out, and the centre too.", "Densities of states are of both spins, and are converged to about 5%, except beside narrow peaks and in dips. Those at the Fermi level are averaged over about 0.1 eV, so beside a steep edge they take in its tail.", "The rest of the states lies in shells that aren't named, such as most elements' outer s, or in no orbital, as between the atoms. Most metals' empty p shells aren't projected on, so their neighbours' counts and shares take in part of that weight.", "The d shell of Sc is wide enough to take in part of the neighbours' states, so its weight in the filled states and at the Fermi level can be too high.", "These states are calculated without spin–orbit coupling, which would split Sn 5p."], "caution": "The crystal's structure or ground state is in some doubt; see the notes after the results.", "values": {"filled_shells": {"Sc 3d": {"electrons_per_atom": 1.9, "centre_eV": -1.85, "lower_mark_eV": -5.7, "upper_mark_eV": -0.3}, "Sn 5s": {"electrons_per_atom": 1.4, "centre_eV": -7.58, "lower_mark_eV": -8.6, "upper_mark_eV": -5.0}, "Sn 5p": {"electrons_per_atom": 3.3, "centre_eV": -2.28, "lower_mark_eV": -4.5, "upper_mark_eV": -0.8}, "P 3p": {"electrons_per_atom": 3.9, "centre_eV": -3.4, "lower_mark_eV": -5.0, "upper_mark_eV": -1.3}}, "states_at_the_fermi_level_per_eV_per_atom": 0.37, "mean_states_per_eV_per_atom_in_ranges_from_the_fermi_level": {"−1.5 to 0 eV": 0.54, "−0.3 to 0 eV": 0.43, "0 to 0.3 eV": 0.52, "0 to 1.5 eV": 0.69}, "shares_at_the_fermi_level_percent": {"Sc 3d": 75, "Sn 5p": 13, "P 3p": 5, "Sn 5s": 1, "the rest": 6}, "states_at_the_fermi_level_per_eV_per_atom_of_its_element": {"Sc 3d": 0.51, "Sn 5s": 0.006, "Sn 5p": 0.14, "P 3p": 0.18}}, "structure": {"cell": {"a": 8.566, "c": 6.225}, "sites": [["Sc", "4d", "1/3", "2/3", 0], ["Sc", "6g", 0.24, 0, 0.25], ["Sn", "6g", 0.5995, 0, 0.25], ["P", "2b", 0, 0, 0]], "relaxed_in": "r²SCAN", "starting_structure": "a guess, made by putting other elements into another crystal's structure, and relaxing or resizing it with learned potentials"}, "ground_state": {"method": "r²SCAN", "program": "our DFT code", "energy_above_hull_meV_per_atom": 0, "magnetic_order": "antiferromagnetic", "kind_of_order_is_decided_in_this_method": false}, "notes_on_the_results": {"notes": ["Within 1.5 eV of the Fermi level the density of states, per eV and atom and averaged over about 0.1 eV, is highest (0.95) at +1.25 eV. Within 1.5 eV of the Fermi level it is lowest (0.33) at −0.10 eV.", "The remaining notes are on the crystal's structure and ground state.", "The magnetic order is undecided, since the lowest states are too close to rank with confidence. Only some starts reach its moments, and DFT often gives such a metal moments that the real one lacks, so this one's may not be real."]}, "run_times": {"this_property": ["Our DFT code, r²SCAN single point with density of states (18 atoms, 150 k-points, 891-point k-mesh for the density of states, spin-polarised): 3.2 min on 16 vCPUs (AMD EPYC)."]}}